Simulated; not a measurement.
{"material": "P-1 Te₃SeO₈(001) on Pbcm CaNb₂O₄(011)", "family": "junctions of semiconductors and insulators", "design": {"substrate": "CaNb2O4", "film": "Te3SeO8", "fit": 1}, "method": "One abrupt interface between two stoichiometric slabs in vacuum, at 0 K, with the film strained to the substrate. Indices are on the axes of each space group's standard setting. Each crystal was relaxed beforehand in r²SCAN+rVV10 in VASP. The learned potential PET-MAD ranked its faces and endings, and with D3 chose the arrangement, and but for magnetic metals and some other magnets set the film's thinning and inner displacements and each slab's far face, which DFT holds as they are. r²SCAN+rVV10 in our DFT code (PAW, 480 eV, dipole correction) relaxed up to 6 Å on each side of the interface, and the same atoms of each slab alone, for up to three pairs of endings. The values are those of the pair with the highest work of separation less the cost of its two cuts, which is the potential's less what the bare slabs gain in DFT. Band edges are those of the unstrained bulk crystals in HSE06, plus any spin–orbit shift from r²SCAN in VASP, lined up by the atoms' potentials in each slab's middle, and followed to the interface along any field there.", "check_against_measurements": {"summary": "The valence offsets were compared with published measurements on 103 pairs, whatever face was measured, and the conduction offsets on 40, many of them derived from measured gaps. They were 0.91 and 0.93 eV off (root mean square). Half of the valence offsets were within 0.38 eV, but 19 missed by over 1 eV, and the worst by 3.9 eV. Sorted afterwards, those with a face that is said to be made neutral by a partly filled plane, or with a warning of a field, did no better than predicting no change, and those with a gap of over 6 eV were about 1.2 eV off. The work and the dipole are unchecked. About a fifth of the library was added after this comparison: most of its magnets, ordered alloys and semimetals, every crystal of over 24 atoms, and those with Pr, Nd or a noble gas.", "properties": {"valence offset": {"bar": "missed, with a mean error in a change of 0.92 eV, against a bar of 0.35 and 1.76 for predicting no change", "least_change_taken_as_resolved": "0.95 eV"}, "conduction offset": {"bar": "missed, with a mean error in a change of 0.70 eV, against a bar of 0.35 and 1.42 for predicting no change", "least_change_taken_as_resolved": "0.95 eV"}}}, "warnings": ["Only those faces of CaNb₂O₄ that have small cells were tried, so it may have one of lower energy.", "Nothing tests how far the two crystals would react in time, or whether this interface could be grown. Other faces, endings or oxygen contents can give very different values."], "caution": "Some of these results are doubtful; see the notes after them.", "substrate": {"formula": "CaNb2O4", "space_group": "Pbcm", "lattice_lengths_A": [5.048, 11.88, 5.831], "face": "(011)", "cells_in_the_ending": 1, "outer_planes_before_relaxing": "O, Nb at 0.6 Å, O₃ at 1.2 Å, Ca₂Nb₂ at 1.9 Å (the cut goes through a plane of O₄, and leaves it partly filled, with O)", "on_the_relaxed_bare_face": "each element's outermost atom lies at a depth of 0.0 Å for O, 0.6 Å for Nb and 1.7 Å for Ca", "hse06_gap_eV": 2.09, "r2scan_rvv10_gap_without_spin_orbit_coupling_eV": 1.5, "spin_orbit_coupling_included": true, "bare_ionisation_energy_eV": 3.93, "bare_electron_affinity_eV": 1.84}, "film": {"formula": "Te3SeO8", "space_group": "P-1", "lattice_lengths_A": [4.82, 6.884, 11.48], "face": "(001)", "cells_in_the_ending": 1, "outer_planes_before_relaxing": "SeO, O at 0.8 Å, TeO₂ at 1.5 Å, TeO₂ at 2.8 Å", "on_the_relaxed_bare_face": "each element's outermost atom lies at a depth of 0.0 Å for O, 0.2 Å for Se and 1.3 Å for Te", "note": "The lattice lengths are the unstrained crystal's, and the bare levels the strained film's.", "hse06_gap_eV": 3.92, "r2scan_rvv10_gap_without_spin_orbit_coupling_eV": 3.23, "spin_orbit_coupling_included": true, "bare_ionisation_energy_eV": 6.85, "bare_electron_affinity_eV": 2.93}, "fit": "2 cells of Te₃SeO₈(001) on 1 of CaNb₂O₄(011), with [100] along [100], in 66.8 Å² and 222 atoms; the film is strained by +4.8% and +2.4% in the plane and −2.2% along its normal", "values": {"valence_offset_eV": -2.46, "conduction_offset_eV": -0.64, "work_of_separation_J_per_m2": 2.07, "shortest_distance_across_A": 1.85, "interface_dipole_eV": 0.45, "alignment": "staggered (type II), with the lower conduction edge in Te₃SeO₈ and the higher valence edge in CaNb₂O₄"}, "standard_errors": {}, "definitions": {"valence_offset_eV": "The film's valence edge less the substrate's.", "conduction_offset_eV": "The film's conduction edge less the substrate's.", "work_of_separation_J_per_m2": "The energy to part the interface into two relaxed slabs, with the film still strained.", "shortest_distance_across_A": "The shortest distance between an atom of the substrate and one of the film.", "interface_dipole_eV": "How far joining raises the film's levels against the substrate's, from where a common vacuum level puts them."}, "search": ["the learned potential PET-MAD, with D3's dispersion, relaxed 96 placings of 3 pairs of endings, and has a work of separation of 1.76 J/m² for this one", "CaNb₂O₄ ends, before relaxing and in one cell of its face, in O, Nb at 0.6 Å, O₃ at 1.2 Å, Ca₂Nb₂ at 1.9 Å (the cut goes through a plane of O₄, and leaves it partly filled, with O)", "Te₃SeO₈ ends, before relaxing and in one cell of its face, in SeO, O at 0.8 Å, TeO₂ at 1.5 Å, TeO₂ at 2.8 Å"], "other_endings": ["in the same DFT with CaNb₂O₄ ending in Nb, O₄ at 0.6 Å, Ca₂Nb₂ at 1.3 Å, O₄ at 2.0 Å (the cut goes through a plane of Nb₂, and leaves it partly filled, with Nb), which ranks 0.14 J/m² behind: valence offset −2.36 eV, conduction offset −0.54 eV, dipole +0.86 eV and work of separation 1.91 J/m², with a bare ionisation energy of 3.62 eV for CaNb₂O₄ and O–Nb nearest across (its joined cell's furthest atom, of O, moved 2.64 Å; less sure, for a field in a slab, next to no gap in the joined cell, states deep in a bare slab's gap, a rearranged joined cell and the start of a reaction or of mixing)", "in the same DFT with CaNb₂O₄ ending in Nb, O₄ at 0.7 Å, Ca₂Nb₂ at 1.3 Å, O₄ at 2.0 Å (the cut goes through a plane of Nb₂, and leaves it partly filled, with Nb), which ranks 0.24 J/m² behind: valence offset −2.32 eV, conduction offset −0.49 eV, dipole +0.76 eV and work of separation 1.89 J/m², with a bare ionisation energy of 3.77 eV for CaNb₂O₄ and O–Nb nearest across (its joined cell's furthest atom, of O, moved 2.52 Å; less sure, for a field in a slab, next to no gap in the joined cell, states deep in a bare slab's gap, a rearranged joined cell and the start of a reaction or of mixing)"], "bonding": "shortest distance across 1.85 Å (O–Nb, the film's atom first); contacts within 1.17 times their covalent radii and 0.7 Å of both atoms' shortest: O–Nb 4.5 per nm² at 1.85–2.11 Å, O–Ca 6.0 per nm² at 2.32–2.62 Å", "structure": {"cell_A": [[5.048, 0.0, 0.0], [0.0, 13.233, 0.0], [0.0, 0.0, 60.48]], "symbols": "O Nb O O O Ca Nb Nb Ca O O O O Nb Nb O O O O Ca Nb Nb Ca O O O O Nb Nb O O O O Ca Nb Nb Ca O O O O Nb Nb O O O O Ca Nb Nb Ca O O O O Nb Nb O O O O Ca Nb Nb Ca O O O O Nb Nb O O O O Ca Nb Nb Ca O O O O Nb Nb O O O O Ca Nb Nb Ca O O O O Nb Nb O O O O Ca Nb Nb Ca O O O O Nb Nb O O O O Ca Nb Nb Ca O O O Nb O O Se O Te O O Te O O Te O O O O Te O O Te O O Te O Se O O Se O Te O O Te O O Te O O O O Te O O Te O O Te O Se O O Se O Te O O Te O O Te O O O O Te O O Te O O Te O Se O O Se O Te O O Te O O Te O O O O Te O O Te O O Te O Se O", "substrate_atoms": 126, "positions_from_the_learned_potential_A": [[2.55, 7.03, 7.66], [1.14, 8.08, 8.26], [2.45, 9.44, 8.8], [5.0, 6.48, 8.89], [0.03, 13.0, 8.93], [4.07, 10.93, 9.43], [3.33, 7.61, 9.51], [1.46, 0.9, 9.57], [4.18, 4.38, 9.51], [0.11, 2.36, 10.05], [5.03, 8.79, 9.98], [2.52, 5.77, 10.23], [2.59, 12.52, 10.19], [0.82, 6.92, 10.8], [4.22, 0.46, 10.77], [2.49, 8.11, 11.36], [2.53, 1.56, 11.28], [0.03, 11.79, 11.47], [5.03, 5.12, 11.54], [0.97, 2.99, 12.14], [1.74, 12.95, 12.11], [3.34, 6.32, 12.12], [0.97, 9.69, 12.09], [5.03, 7.55, 12.67], [0.03, 0.91, 12.7], [2.56, 11.14, 12.82], [2.48, 4.54, 12.85], [4.24, 12.26, 13.38], [0.82, 5.73, 13.44], [2.59, 0.2, 13.97], [2.49, 6.86, 13.99], [5.01, 3.86, 14.11], [0.04, 10.45, 14.16], [4.08, 8.31, 14.7], [3.31, 5.04, 14.72], [1.74, 11.66, 14.72], [4.08, 1.77, 14.74], [0.04, 12.87, 15.28], [5.01, 6.23, 15.33], [2.49, 3.22, 15.45], [2.59, 9.88, 15.47], [0.8, 4.36, 16.01], [4.24, 11.06, 16.05], [2.46, 5.54, 16.59], [2.56, 12.19, 16.61], [0.04, 9.19, 16.73], [5.01, 2.55, 16.77], [0.97, 0.41, 17.32], [1.74, 10.37, 17.34], [3.31, 3.76, 17.34], [0.97, 7.1, 17.36], [5.01, 4.97, 17.9], [0.04, 11.56, 17.95], [2.56, 8.56, 18.07], [2.46, 1.98, 18.09], [4.24, 9.69, 18.63], [0.8, 3.15, 18.67], [2.59, 10.87, 19.2], [2.49, 4.29, 19.22], [5.01, 1.29, 19.34], [0.04, 7.88, 19.39], [4.08, 5.74, 19.94], [3.31, 2.47, 19.95], [1.74, 9.09, 19.95], [4.08, 12.44, 19.97], [0.04, 10.3, 20.52], [5.01, 3.66, 20.57], [2.49, 0.66, 20.69], [2.59, 7.31, 20.7], [0.8, 1.79, 21.24], [4.24, 8.49, 21.28], [2.46, 2.97, 21.82], [2.56, 9.62, 21.84], [0.04, 6.62, 21.96], [5.01, 13.21, 22.01], [0.97, 11.07, 22.55], [1.74, 7.8, 22.57], [3.31, 1.19, 22.57], [0.97, 4.53, 22.59], [5.01, 2.4, 23.13], [0.04, 8.99, 23.18], [2.56, 5.99, 23.3], [2.46, 12.64, 23.32], [4.24, 7.12, 23.86], [0.8, 0.59, 23.9], [2.59, 8.3, 24.44], [2.49, 1.72, 24.46], [5.01, 11.95, 24.58], [0.04, 5.31, 24.63], [4.08, 3.17, 25.17], [3.31, 13.14, 25.19], [1.74, 6.52, 25.19], [4.08, 9.87, 25.21], [0.04, 7.73, 25.75], [5.01, 1.09, 25.8], [2.49, 11.32, 25.92], [2.59, 4.74, 25.94], [0.82, 12.45, 26.46], [4.23, 5.91, 26.53], [2.48, 0.4, 27.03], [2.54, 7.02, 27.11], [0.05, 4.03, 27.19], [5.03, 10.64, 27.21], [0.94, 8.48, 27.88], [1.73, 5.19, 27.86], [3.34, 11.87, 27.77], [1.02, 1.96, 27.78], [5.03, 13.07, 28.33], [0.02, 6.38, 28.45], [2.56, 3.38, 28.68], [2.48, 10.11, 28.5], [4.28, 4.5, 29.09], [0.83, 11.27, 29.1], [2.58, 5.55, 29.82], [2.52, 12.44, 29.61], [5.01, 9.46, 29.88], [0.1, 2.7, 29.75], [4.22, 0.69, 30.39], [3.29, 10.63, 30.35], [1.53, 3.92, 30.52], [3.89, 7.28, 30.62], [0.02, 5.09, 30.83], [5.0, 11.78, 30.89], [2.44, 8.92, 31.02], [0.92, 10.12, 31.75], [2.57, 11.21, 32.17], [4.59, 6.94, 52.82], [3.33, 8.06, 52.56], [4.17, 9.48, 52.07], [3.08, 12.12, 51.53], [1.51, 11.08, 51.5], [2.59, 7.52, 51.13], [0.4, 9.8, 50.27], [0.11, 6.71, 50.1], [4.17, 11.2, 50.03], [3.58, 6.99, 48.95], [4.07, 8.83, 48.87], [1.32, 10.74, 48.74], [4.69, 6.45, 47.46], [1.99, 8.34, 47.37], [2.45, 10.22, 47.27], [1.8, 5.94, 46.17], [0.89, 10.43, 46.11], [0.6, 7.44, 45.97], [3.51, 9.58, 45.09], [4.45, 6.17, 44.77], [0.41, 11.67, 44.72], [1.84, 7.69, 44.2], [2.75, 9.07, 43.65], [1.48, 10.19, 43.4], [4.33, 11.9, 41.89], [0.55, 6.41, 41.64], [1.45, 7.79, 41.09], [0.35, 10.43, 40.55], [3.86, 9.33, 40.5], [2.32, 12.51, 40.2], [2.68, 8.04, 39.31], [4.91, 11.67, 39.16], [1.48, 9.54, 39.09], [3.35, 11.87, 38.01], [1.27, 7.14, 37.92], [3.63, 9.04, 37.81], [4.48, 11.29, 36.39], [4.12, 6.5, 36.77], [4.72, 8.39, 36.41], [1.9, 10.92, 35.29], [3.12, 8.22, 35.32], [0.44, 12.13, 34.94], [0.66, 7.14, 34.69], [0.16, 11.07, 33.35], [2.8, 9.77, 33.84], [0.3, 1.3, 32.41], [0.51, 6.82, 33.04], [0.01, 8.35, 32.35], [2.07, 0.32, 52.82], [0.81, 1.44, 52.56], [1.64, 2.86, 52.07], [0.56, 5.5, 51.53], [4.03, 4.46, 51.5], [0.07, 0.9, 51.13], [2.92, 3.19, 50.27], [2.64, 0.09, 50.1], [1.64, 4.59, 50.03], [1.06, 0.37, 48.95], [1.54, 2.22, 48.87], [3.85, 4.13, 48.74], [2.17, 13.06, 47.46], [4.52, 1.72, 47.37], [4.97, 3.6, 47.27], [4.32, 12.56, 46.17], [3.41, 3.81, 46.11], [3.12, 0.82, 45.97], [0.98, 2.96, 45.09], [1.93, 12.78, 44.77], [2.93, 5.06, 44.72], [4.37, 1.07, 44.2], [0.23, 2.45, 43.65], [4.01, 3.57, 43.4], [1.81, 5.28, 41.89], [3.07, 13.03, 41.64], [3.97, 1.17, 41.09], [2.87, 3.81, 40.55], [1.34, 2.71, 40.5], [4.85, 5.89, 40.2], [0.15, 1.43, 39.31], [2.39, 5.05, 39.16], [4.0, 2.92, 39.09], [0.82, 5.25, 38.01], [3.8, 0.52, 37.92], [1.1, 2.42, 37.81], [1.97, 4.77, 36.48], [1.62, 0.01, 36.5], [2.02, 1.84, 36.26], [4.39, 4.44, 35.18], [0.41, 2.11, 35.12], [3.05, 5.83, 35.22], [2.64, 1.15, 33.79], [1.31, 3.96, 32.92], [4.81, 3.19, 33.64], [3.99, 6.19, 32.96], [1.96, 0.86, 32.3], [2.54, 2.17, 31.24]], "relaxed_positions_A": [[2.55, 7.03, 7.66], [1.14, 8.08, 8.26], [2.45, 9.44, 8.8], [5.0, 6.48, 8.89], [0.03, 13.0, 8.93], [4.07, 10.93, 9.43], [3.33, 7.61, 9.51], [1.46, 0.9, 9.57], [4.18, 4.38, 9.51], [0.11, 2.36, 10.05], [5.03, 8.79, 9.98], [2.52, 5.77, 10.23], [2.59, 12.52, 10.19], [0.82, 6.92, 10.8], [4.22, 0.46, 10.77], [2.49, 8.11, 11.36], [2.53, 1.56, 11.28], [0.03, 11.79, 11.47], [5.03, 5.12, 11.54], [0.97, 2.99, 12.14], [1.74, 12.95, 12.11], [3.34, 6.32, 12.12], [0.97, 9.69, 12.09], [5.03, 7.55, 12.67], [0.03, 0.91, 12.7], [2.56, 11.14, 12.82], [2.48, 4.54, 12.85], [4.24, 12.26, 13.38], [0.82, 5.73, 13.44], [2.59, 0.2, 13.97], [2.49, 6.86, 13.99], [5.01, 3.86, 14.11], [0.04, 10.45, 14.16], [4.08, 8.31, 14.7], [3.31, 5.04, 14.72], [1.74, 11.66, 14.72], [4.08, 1.77, 14.74], [0.04, 12.87, 15.28], [5.01, 6.23, 15.33], [2.49, 3.22, 15.45], [2.59, 9.88, 15.47], [0.8, 4.36, 16.01], [4.24, 11.06, 16.05], [2.46, 5.54, 16.59], [2.56, 12.19, 16.61], [0.04, 9.19, 16.73], [5.01, 2.55, 16.77], [0.97, 0.41, 17.32], [1.74, 10.37, 17.34], [3.31, 3.76, 17.34], [0.97, 7.1, 17.36], [5.01, 4.97, 17.9], [0.04, 11.56, 17.95], [2.56, 8.56, 18.07], [2.46, 1.98, 18.09], [4.24, 9.69, 18.63], [0.8, 3.15, 18.67], [2.59, 10.87, 19.2], [2.49, 4.29, 19.22], [5.01, 1.29, 19.34], [0.04, 7.88, 19.39], [4.08, 5.74, 19.94], [3.31, 2.47, 19.95], [1.74, 9.09, 19.95], [4.08, 12.44, 19.97], [0.04, 10.3, 20.52], [5.01, 3.66, 20.57], [2.49, 0.66, 20.69], [2.59, 7.31, 20.7], [0.8, 1.79, 21.24], [4.24, 8.49, 21.28], [2.46, 2.97, 21.82], [2.56, 9.62, 21.84], [0.04, 6.62, 21.96], [5.01, 13.21, 22.01], [0.97, 11.07, 22.55], [1.74, 7.8, 22.57], [3.31, 1.19, 22.57], [0.97, 4.53, 22.59], [5.01, 2.4, 23.13], [0.04, 8.99, 23.18], [2.56, 5.99, 23.3], [2.46, 12.64, 23.32], [4.24, 7.12, 23.86], [0.8, 0.59, 23.9], [2.59, 8.3, 24.44], [2.49, 1.72, 24.46], [5.01, 11.95, 24.58], [0.04, 5.31, 24.63], [4.08, 3.17, 25.17], [3.31, 13.14, 25.19], [1.74, 6.52, 25.19], [4.08, 9.87, 25.21], [0.04, 7.73, 25.75], [5.01, 1.09, 25.8], [2.49, 11.32, 25.92], [2.59, 4.74, 25.94], [0.8, 12.45, 26.47], [4.24, 5.92, 26.53], [2.47, 0.41, 27.02], [2.55, 7.04, 27.11], [0.04, 4.06, 27.19], [5.01, 10.64, 27.25], [0.93, 8.49, 27.89], [1.74, 5.21, 27.82], [3.32, 11.89, 27.79], [1.01, 1.93, 27.72], [5.02, 13.08, 28.35], [0.03, 6.35, 28.44], [2.59, 3.38, 28.53], [2.44, 10.13, 28.53], [4.3, 4.46, 29.1], [0.79, 11.3, 29.12], [2.64, 5.52, 29.77], [2.52, 12.45, 29.64], [4.99, 9.45, 29.93], [0.25, 2.66, 29.67], [4.14, 0.82, 30.72], [3.28, 10.63, 30.35], [1.64, 3.82, 30.4], [3.89, 7.21, 30.71], [0.16, 5.01, 30.85], [4.96, 11.75, 30.96], [2.45, 8.9, 31.02], [0.95, 10.05, 31.78], [2.49, 11.21, 32.1], [4.25, 6.67, 53.04], [2.99, 7.79, 52.78], [3.83, 9.22, 52.29], [2.74, 11.86, 51.75], [1.16, 10.81, 51.72], [2.25, 7.25, 51.35], [0.05, 9.54, 50.49], [-0.23, 6.44, 50.32], [3.82, 10.94, 50.25], [3.24, 6.72, 49.17], [3.73, 8.57, 49.09], [0.98, 10.48, 48.96], [4.35, 6.18, 47.68], [1.65, 8.07, 47.59], [2.1, 9.95, 47.49], [1.46, 5.67, 46.39], [0.55, 10.16, 46.33], [0.26, 7.17, 46.19], [3.16, 9.31, 45.31], [4.11, 5.9, 44.99], [0.06, 11.41, 44.94], [1.5, 7.42, 44.42], [2.41, 8.8, 43.88], [1.14, 9.92, 43.62], [3.99, 11.63, 42.11], [0.2, 6.14, 41.86], [1.1, 7.53, 41.31], [0.0, 10.16, 40.77], [3.52, 9.06, 40.72], [1.98, 12.24, 40.42], [2.33, 7.78, 39.53], [4.57, 11.4, 39.38], [1.13, 9.27, 39.31], [3.0, 11.6, 38.23], [0.93, 6.87, 38.14], [3.28, 8.77, 38.03], [4.13, 11.12, 36.75], [3.79, 6.35, 36.86], [4.5, 8.16, 36.68], [1.32, 10.57, 35.66], [3.09, 8.41, 35.37], [0.07, 11.93, 35.09], [0.53, 7.18, 34.88], [0.13, 10.82, 33.41], [2.64, 9.97, 34.28], [0.61, 1.5, 32.62], [0.42, 6.76, 33.25], [0.05, 8.25, 32.4], [1.73, 0.05, 53.04], [0.46, 1.18, 52.78], [1.3, 2.6, 52.29], [0.22, 5.24, 51.75], [3.69, 4.2, 51.72], [-0.28, 0.63, 51.35], [2.58, 2.92, 50.49], [2.3, -0.18, 50.32], [1.3, 4.32, 50.25], [0.72, 0.1, 49.17], [1.2, 1.95, 49.09], [3.5, 3.86, 48.96], [1.82, 12.8, 47.68], [4.18, 1.46, 47.59], [4.63, 3.34, 47.49], [3.98, 12.29, 46.39], [3.07, 3.55, 46.33], [2.78, 0.55, 46.19], [0.64, 2.69, 45.31], [1.58, 12.52, 44.99], [2.59, 4.79, 44.94], [4.02, 0.81, 44.42], [-0.11, 2.18, 43.88], [3.66, 3.3, 43.62], [1.46, 5.02, 42.11], [2.73, 12.76, 41.86], [3.63, 0.91, 41.31], [2.53, 3.54, 40.77], [1.0, 2.45, 40.72], [4.5, 5.63, 40.42], [-0.19, 1.16, 39.53], [2.05, 4.79, 39.38], [3.66, 2.66, 39.31], [0.48, 4.99, 38.23], [3.45, 0.25, 38.14], [0.76, 2.15, 38.03], [1.62, 4.57, 36.72], [1.39, -0.23, 36.56], [1.86, 1.6, 36.52], [3.95, 4.08, 35.5], [0.28, 1.88, 35.39], [2.66, 5.44, 35.34], [2.79, 1.29, 34.39], [1.41, 4.13, 34.01], [4.88, 3.08, 33.95], [3.92, 6.11, 33.09], [1.93, 0.39, 33.18], [3.02, 2.86, 31.16]], "largest_force_eV_per_A": 0.079}, "notes_on_the_results": {"warnings": ["The slab of CaNb₂O₄ carries a field, by which its levels are put 0.22 eV higher at the interface than in its middle. The values are less sure for that.", "Alone, the slab of CaNb₂O₄ has states deep in its gap, as a face that isn't fully reconstructed does. Its bare levels, the dipole and the work may therefore be far from a real surface's, and so may the line-up where the crystals hardly bond.", "The joined cell has next to no gap in r²SCAN, so the offsets depend on how the states there are filled.", "The joined cell has rearranged, moving an atom of O in Te₃SeO₈ by 2.9 Å, and another search could end elsewhere.", "The crystals have begun to react or mix, and the values include that. These atoms have lost at least half of their shortest bonds to their own crystal, and are bonded to the other: 1 O of Te₃SeO₈ (from Te to Nb) and 1 O of Te₃SeO₈ (from Se to Nb)."]}, "run_times": ["structure search with the learned potential PET-MAD and D3 (222 atoms): 1,214 s on 16 vCPUs (AMD EPYC).", "r²SCAN+rVV10 potentials and edges of a bulk crystal in our DFT code, 2 runs (24 to 28 atoms): 10 to 12 s each on 16 vCPUs (AMD EPYC, Intel Xeon).", "HSE06 band edges of a bulk crystal in our DFT code (28 atoms): 9 s on 60 vCPUs (AMD EPYC).", "HSE06 band edges of a bulk crystal in our DFT code (24 atoms): 25 s on 16 vCPUs (AMD EPYC).", "r²SCAN+rVV10 relaxation of a slab in our DFT code, 9 runs (96 to 222 atoms): 134 to 3,985 s each on 16 vCPUs (AMD EPYC, Intel Xeon).", "r²SCAN+rVV10 single point of a slab in our DFT code, 7 runs (96 to 222 atoms): 71 to 990 s each on 16 vCPUs (AMD EPYC, Intel Xeon)."]}